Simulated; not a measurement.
{"material": "amorphous Ge₃₆Se₆₄", "family": "chalcogenide glasses", "design": {"Ge": 36, "As": 0, "Sb": 0, "Si": 0, "Ga": 0, "chalcogens": {"Se": 100}}, "nominal_atomic_percent": {"Ge": 36, "Se": 64.0}, "method": "One small cell of this glass, which a learned potential quenched from the melt. r²SCAN-D3 in the DFT code relaxed the atoms without spin, in a cell whose volume the potential had set, and HSE06 was run on the result. A gap lies between a cell's highest filled and lowest empty levels at Γ. The gap without tail states leaves about four orbitals per hundred atoms out of each band. The formation energy is from the elements' crystals, with no correction. The quench is many orders of magnitude faster than any real melt's, and the glass has no hydrogen or pores, so a deposited film may be denser or lighter. This composition may crystallise or unmix when it is really melted. In tests r²SCAN-D3 lowered the potential's resting cells by 20 to 75 meV/atom, so the potential's structures are approximate.", "check_against_measurements": "None of these values has been checked against measurements.", "atoms_in_the_cell": {"Ge": 29, "Se": 52}, "shows_crystalline_order": false, "formation_energy_ev_per_atom": -0.184, "r2scan_gap_ev": 0.907, "r2scan_gap_without_tail_states_ev": 1.662, "hse06_gap_ev": 1.423, "hse06_gap_without_tail_states_ev": 2.181, "relaxation": {"converged": true, "steps": 36, "energy_change_ev": -3.528, "largest_force_left_ev_per_angstrom": 0.046}, "structure_from_the_learned_potential": {"cubic_cell_side_angstrom": 13.56, "positions_angstrom": {"Ge": [[8.213, 9.07, 0.058], [5.266, 2.535, 7.587], [12.725, 4.569, 10.179], [3.291, 2.555, 4.309], [9.04, 0.578, 2.503], [8.847, 7.673, 6.096], [11.98, 9.297, 6.813], [11.728, 1.682, 10.243], [6.329, 6.664, 7.808], [0.754, 13.133, 11.854], [7.265, 6.646, 2.689], [0.381, 5.268, 1.311], [8.13, 0.574, 9.451], [3.081, 11.039, 3.698], [1.25, 7.189, 5.301], [10.579, 11.723, 1.148], [0.614, 7.01, 12.305], [1.518, 9.967, 6.96], [4.739, 9.085, 1.72], [3.286, 6.186, 8.895], [8.502, 0.832, 5.882], [13.422, 3.291, 3.753], [5.843, 1.106, 3.429], [7.536, 5.106, 12.885], [9.013, 11.152, 7.46], [1.405, 3.988, 6.975], [12.931, 0.166, 1.727], [1.824, 10.42, 10.811], [6.127, 7.635, 11.566]], "Se": [[1.982, 4.335, 3.146], [1.5, 4.184, 9.397], [4.902, 6.834, 2.454], [3.041, 5.669, 6.342], [5.245, 5.64, 12.479], [0.338, 7.969, 7.692], [7.252, 12.024, 8.823], [8.617, 8.576, 2.331], [6.515, 1.608, 10.923], [11.294, 3.425, 8.662], [2.483, 9.714, 1.678], [2.533, 8.267, 11.563], [10.697, 0.657, 0.692], [9.767, 10.649, 12.758], [5.513, 10.64, 3.291], [8.73, 6.699, 8.247], [13.273, 11.116, 5.94], [6.998, 0.975, 1.383], [9.386, 2.215, 4.162], [12.4, 6.858, 10.698], [8.543, 7.244, 11.964], [10.113, 0.009, 10.631], [5.37, 4.675, 9.047], [1.567, 4.876, 12.866], [11.018, 7.917, 5.153], [12.111, 3.2, 12.034], [10.644, 9.908, 8.688], [7.665, 5.939, 4.939], [2.372, 1.873, 6.42], [12.838, 11.348, 1.761], [5.842, 9.624, 13.077], [2.959, 12.21, 11.893], [13.298, 0.909, 3.965], [12.881, 4.349, 5.841], [8.071, 2.325, 7.739], [12.058, 3.983, 1.934], [7.773, 9.795, 5.917], [5.556, 3.33, 4.335], [4.659, 1.104, 9.535], [8.543, 3.388, 11.711], [0.93, 1.044, 0.195], [0.311, 0.701, 9.778], [8.172, 4.754, 1.578], [2.671, 11.087, 8.645], [13.338, 7.543, 0.927], [13.18, 11.016, 11.518], [10.274, 12.925, 6.485], [5.51, 8.42, 9.43], [6.557, 13.206, 5.192], [9.159, 11.818, 3.032], [3.558, 0.654, 2.903], [3.079, 9.002, 5.432]]}}, "structure_relaxed_by_dft": {"cubic_cell_side_angstrom": 13.56, "positions_angstrom": {"Ge": [[10.103, 8.067, 0.066], [5.493, 2.659, 7.504], [12.508, 4.745, 10.087], [3.093, 2.511, 4.326], [8.715, 0.591, 2.321], [9.156, 7.707, 6.1], [12.243, 9.445, 6.878], [11.708, 1.88, 10.296], [6.567, 6.437, 7.737], [0.672, 13.254, 11.903], [7.885, 6.689, 2.682], [0.112, 6.288, 1.817], [8.078, 0.481, 9.505], [2.662, 10.574, 3.269], [1.596, 7.398, 5.271], [10.388, 11.72, 1.05], [0.083, 7.373, 12.244], [1.76, 10.1, 7.075], [4.834, 8.857, 1.613], [4.287, 5.278, 10.164], [8.446, 0.628, 5.723], [13.3, 3.583, 3.644], [5.604, 1.034, 3.396], [7.61, 4.717, 12.826], [9.06, 11.063, 7.368], [1.391, 4.337, 6.933], [12.662, 0.31, 1.851], [1.716, 10.618, 10.884], [6.043, 7.385, 11.826]], "Se": [[1.963, 4.015, 2.922], [1.225, 4.711, 9.286], [5.529, 6.903, 2.735], [3.143, 5.817, 6.355], [5.156, 5.326, 12.731], [0.527, 8.148, 7.779], [7.351, 11.881, 8.773], [9.107, 8.632, 2.293], [6.262, 1.265, 10.801], [11.145, 3.467, 8.616], [2.521, 8.536, 1.821], [2.091, 8.354, 11.391], [10.483, 0.669, 0.633], [9.862, 10.47, 12.755], [5.067, 10.916, 2.686], [9.003, 6.726, 8.224], [13.538, 11.207, 5.949], [6.669, 1.111, 1.275], [9.164, 2.152, 4.061], [11.924, 7.014, 10.574], [8.255, 6.655, 11.558], [10.234, 0.013, 10.416], [6.399, 4.375, 9.205], [1.044, 5.473, 13.159], [11.25, 8.295, 5.114], [12.174, 3.442, 12.031], [10.782, 10.023, 8.641], [8.357, 5.86, 4.871], [2.183, 2.12, 6.497], [12.599, 11.531, 1.994], [5.755, 9.379, 13.029], [2.851, 12.327, 12.107], [13.028, 1.209, 4.0], [12.953, 4.755, 5.722], [8.106, 2.073, 7.612], [11.805, 4.478, 2.138], [7.735, 9.631, 5.993], [5.326, 3.281, 4.104], [4.663, 0.945, 9.051], [8.487, 2.728, 12.215], [0.611, 1.145, 0.274], [0.327, 0.908, 9.882], [8.514, 4.766, 1.443], [2.748, 11.291, 8.824], [12.679, 8.381, 0.625], [13.062, 11.192, 11.528], [10.254, 12.777, 6.246], [5.123, 7.682, 9.639], [6.454, 13.103, 5.092], [8.741, 11.827, 2.765], [3.331, 0.367, 3.315], [3.371, 9.292, 5.537]]}}, "run_times": ["a learned potential's quench at 0.5 K/ps in LAMMPS, 4 melts to a run, 4 runs (400 atoms): 4,431 to 4,591 s each on 4 vCPUs (Intel Xeon).", "a learned potential's quench of 6 small cells in LAMMPS (80 atoms): 160 s on 4 vCPUs (Intel Xeon).", "r²SCAN-D3 relaxation, 6 runs (80 to 81 atoms): 70 to 404 s each on 16 vCPUs (AMD EPYC).", "r²SCAN-D3 single point, 6 runs (80 to 81 atoms): 10 to 28 s each on 16 vCPUs (AMD EPYC, Intel Xeon).", "HSE06 single point, 6 runs (80 to 81 atoms): 31 to 98 s each on 16 vCPUs (AMD EPYC, Intel Xeon)."]}